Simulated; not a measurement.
{"property": "binding of a point defect to a dislocation", "host": "Au", "host_structure": "fcc", "dislocation": "1/2⟨110⟩ 60° dislocation", "burgers_vector": "1/2⟨110⟩, 2.89 Å long", "line": "⟨110⟩", "glide_plane": "{111}", "defect": "interstitial C", "series": ["Interstitials at the 1/2⟨110⟩ 60° dislocation in Au, by defect", "Interstitial C at the dislocations of Au, by dislocation", "Interstitial C at the 1/2⟨110⟩ 60° dislocation in fcc elements, by host"], "definition": "The defect's energy in the perfect crystal less that at its best place found at the core, each over the same cell without it, so that a positive value means attraction. The defect is defined by the atoms added and removed, and may take any shape.", "cell": "A periodic cell of 630 atoms, 8.7 Å long along the line, has two straight dislocations of opposite sign. Each lies 22 Å from the nearest other, and the cell was strained to cancel its mean normal stresses across the line, which leaves shear stresses of up to 0.6 GPa. Like dislocations repeat every 44 Å on a glide plane, which makes a split or spread core narrower than a lone one. One dislocation takes the defect.", "method": "Plane-wave PAW DFT in our DFT code, at 0 K, with no vibrations or spin–orbit coupling. Every run has a cutoff of 330 eV (the middle of its fade, and below the program's default for many elements), with our DFT code's larger frozen core for Au, and Gaussian smearing of 0.25 eV. PBEsol relaxed the structures, at its own lattice. The values in r²SCAN and RPBE are single points on those, scaled to each one's own volume. Each supercell's energy follows our DFT code's search for lower electronic states, magnetic ones included. The reference is a perfect supercell of 243 atoms with the same length along the line. Forces are under 0.02 eV/Å, with the atoms over 12 Å across the line from the defect held, on a 1×1×2 k-mesh that is shifted by a quarter step. Half-shifted meshes of 2×2×7 and 3×3×7 in the two cells, run from the same moments with no new search, change PBEsol's binding by -0.05 eV, which is added to each method's value. They also decide between places within 0.08 eV.", "search": "At the core the learned potential PET-MAD made 72 relaxations, from unlike hollows and other places and from random leaps. DFT relaxed 4 structures: the lowest of those. The perfect crystal was searched likewise, with 2 in DFT.", "known_errors": "This kind of calculation narrowly missed its check against measurements. r²SCAN gave 9 of 13 bindings within a factor of 1.5 (median error 18%), while H in Al, N in Fe, O in Ta and Ag in Al were 36 to 70% too weak. Differences between like cases had 13 of 16 signs right, but a median error of 53%, where 50% was allowed. That covers only the hosts Al, Fe, Ni, Cu, Ag, Ta and W. In a test with embedded-atom potentials, this cell bound a vacancy 15% more strongly in Al and 26% more strongly in Cu than a cell over twice as wide. In 5 DFT repeats, a line at least half as long again changed the binding by 0.015 eV (3%) on average. In 11 random cases, a search twice as wide and from another seed changed none by over 0.03 eV (3%). On nine bindings in Al, Cu, Mo and W, eight of them in smaller cells, r²SCAN in VASP differed by 0.012 eV (2%) on average, and by at most 0.035 eV (9%). On 27 in Al, Nb and Ta it differed by 0.029 eV (4%) on average, and most for Fe, whose moments differed too: by 0.12 eV (14%) in Ta, and by 0.23 eV in Nb, where our DFT code found no binding. In 58 tests of r²SCAN, PBEsol and RPBE on small cells, these settings gave forces within 0.5% of those at 600 eV with the default cores.", "binding_energy_eV": {"PBEsol": 0.53, "r²SCAN": 0.42, "RPBE": 0.3}, "agreement": "All find attraction. They span 0.23 eV, or 55% of their mean size.", "by_place": {"about": "PBEsol's binding at each unlike place that it relaxed, on the relaxations' mesh, plus the finer meshes' change of the best place's binding. So the other rows can be 0.1 eV off.", "columns": ["x from the core's middle (Å)", "y", "the clean site's volume (% over the crystal's)", "nearest atoms", "binding (eV)"], "rows": [[-1.6, 2.1, 2.9, "5 Au at 2.05–2.33 Å", 0.53], [3.0, 1.1, 1.4, "6 Au at 2.12–2.24 Å", 0.53]]}, "structures_in_PBEsol": {"about": "Of the main states. Atoms are given in Å from the guest, with z along the line, and at the core y normal to {111}. The crystal's nearest neighbours are 2.89 Å apart. An interstitial's clean site is the six nearest atoms of the clean cell. A Löwdin charge depends on its basis, and suits only a comparison of the two places.", "clean_core": {"atoms_unlike_the_crystal's_by_common_neighbour_analysis_in_2.89_ang_of_line": {"hcp": 7, "other": 5}}, "at_the_core": {"ang_from_the_core's_middle": 2.6, "side": "away from the extra half-plane (stretched)", "clean_site's_Voronoi_volume_percent_over_the_crystal's": 2.9, "nearest_atoms": "5 Au at 2.05–2.33 Å", "host_atoms_that_moved_over_0.3_bonds": 0, "Lowdin_charge_e": -1.02, "moment_added_to_the_cell_muB": 0.0, "atoms": ["C 0.00 0.00 0.00", "Au 1.28 0.04 1.60", "Au 1.27 0.04 -1.62", "Au -2.06 -0.07 0.02", "Au 0.02 2.21 0.06", "Au 0.46 -2.29 -0.04", "Au -1.85 0.00 -2.89", "Au -1.89 -2.47 1.45", "Au -1.89 -2.46 -1.49", "Au -1.85 0.01 2.93", "Au -0.02 2.27 -2.82", "Au -0.01 2.29 2.95", "Au 0.50 -2.41 2.83", "Au -2.63 2.31 -1.38", "Au 3.78 0.08 0.04", "Au -2.62 2.32 1.52", "Au 0.50 -2.41 -2.94", "Au 2.74 2.38 -1.30", "Au 2.91 -2.34 1.33", "Au 2.75 2.39 1.59", "Au 2.90 -2.34 -1.54"]}, "in_the_perfect_crystal": {"nearest_atoms": "4 Au at 2.01 Å", "host_atoms_that_moved_over_0.3_bonds": 0, "Lowdin_charge_e": -1.01, "moment_added_to_the_cell_muB": 0.0, "atoms": ["C 0.00 0.00 0.00", "Au -1.88 -0.69 0.02", "Au 1.01 -0.70 -1.59", "Au 0.05 2.01 0.01", "Au 1.00 -0.71 1.60", "Au -2.47 1.76 -1.43", "Au -1.63 -0.62 -2.88", "Au -2.47 1.76 1.46", "Au 0.06 1.76 -2.89", "Au -1.62 -0.62 2.91", "Au 0.05 1.75 2.90", "Au -0.80 -2.98 -1.44", "Au -0.80 -2.98 1.47", "Au 2.56 1.77 -1.44", "Au 2.56 1.76 1.46", "Au 1.74 -3.00 0.01", "Au 3.42 -0.62 0.01"]}}, "run_times": ["PBEsol relaxation of the host alone in the dipole's cell, with a search for lower electronic states, in our DFT code (630 atoms): 240 s on one H200.", "a search of a defect's sites and shapes, with the learned potential PET-MAD, 2 runs (243 to 630 atoms): 211 to 357 s each on 16 vCPUs (AMD EPYC, Intel Xeon).", "PBEsol relaxation of the defect in the dipole's cell, with a search for lower electronic states, in our DFT code, 4 runs (631 atoms): 158 to 197 s each on one H100.", "PBEsol single point of the host alone in the dipole's cell, on a finer mesh, in our DFT code (630 atoms): 78 s on one H200.", "PBEsol single point of the defect in the dipole's cell, on a finer mesh, in our DFT code, 2 runs (631 atoms): 159 to 164 s each on one H100.", "r²SCAN single point of the defect in the dipole's cell, with a search for lower electronic states, in our DFT code (631 atoms): 226 s on one H100.", "r²SCAN single point of the host alone in the dipole's cell, with a search for lower electronic states, in our DFT code (630 atoms): 214 s on one H100.", "RPBE single point of the defect in the dipole's cell, with a search for lower electronic states, in our DFT code (631 atoms): 147 s on one H100.", "RPBE single point of the host alone in the dipole's cell, with a search for lower electronic states, in our DFT code (630 atoms): 135 s on one H100.", "PBEsol relaxation of the host alone in the perfect supercell, with a search for lower electronic states, in our DFT code (243 atoms): 644 s on 16 vCPUs (AMD EPYC).", "PBEsol relaxation of the defect in the perfect supercell, with a search for lower electronic states, in our DFT code, 2 runs (244 atoms): 27 s each on one H100.", "PBEsol single point of the host alone in the perfect supercell, on a finer mesh, in our DFT code (243 atoms): 26 s on one H100.", "PBEsol single point of the defect in the perfect supercell, on a finer mesh, in our DFT code, 2 runs (244 atoms): 26 to 28 s each on one H100.", "r²SCAN single point of the defect in the perfect supercell, with a search for lower electronic states, in our DFT code (244 atoms): 34 s on one H100.", "r²SCAN single point of the host alone in the perfect supercell, with a search for lower electronic states, in our DFT code (243 atoms): 846 s on 16 vCPUs (AMD EPYC).", "RPBE single point of the defect in the perfect supercell, with a search for lower electronic states, in our DFT code (244 atoms): 22 s on one H100.", "RPBE single point of the host alone in the perfect supercell, with a search for lower electronic states, in our DFT code (243 atoms): 603 s on 16 vCPUs (AMD EPYC)."]}